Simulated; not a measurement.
{"property": "local vibrational modes of a defect", "host": "diamond", "formula": "C", "defect": "N on a site of C paired with Si on a site of C", "symbol": "N_C–Si_C", "charge": "0", "space_group_of_the_host": "Fd-3m", "series": ["Local modes of N on a site of C paired with another defect, in diamond", "Local modes of N_C–Si_C in diamond, by charge", "Local modes of N_C–Si_C(0) across hosts"], "method": "Every value is calculated by DFT, and not measured, in the plane-wave PAW program VASP 6.6.1, and is in the meta-GGA r²SCAN unless it's under another method's name. The cell has 96 sites, on the lattice of r²SCAN in our DFT code, with one mean-value k-point, a cutoff of 500 eV and the PAW files C_GW_new, N_GW_new and Si. Each run began with a rough one in PBEsol. The form and spin that it starts from were the lowest at this charge in HSE06, in a search of many sites, shapes and spins in our DFT code, on an earlier build, in which this charge is stable for some Fermi levels. That leaves out states whose carrier spreads into the host's bands. Such a search misses a lower form in about 4% of cases. r²SCAN relaxed that start, and moved the light atom (N#1) by ±0.02 Å along three axes. The other force constants began as the perfect supercell's in r²SCAN, with guessed springs for new bonds. Those that a local mode needs were then calculated, by further moves along it, until at least 95% of it lay along calculated moves. That analysis is by our own code. To compare methods, the screened hybrid HSE06 and the GGAs PBEsol and RPBE were each set to relax the defect in that cell, and to move one light atom there along its stiffest axis. All keep that one lattice. Each method's own would change its values. There is no dispersion term, spin–orbit coupling, temperature or zero-point expansion of the lattice.", "lab_check": "For modes of heavier atoms, r²SCAN passed a check against 45 measured lines in semiconductors, with none in an oxide. It found no mode for one. Its harmonic values of the rest were 2.0% off on average and 9% at worst, and its changes between defects in one host were 8% off, with the right sign in 269 of the 270 that were over 3%. HSE06 was about 2% off, and PBEsol and RPBE 3 to 4% too low. Over both H and heavier atoms, 45 isotope shifts were 4.6% off. Most of the measured lines were read in abstracts, reviews and tables, and no mode in a gap of the host's bands was among them.", "known_error": "In 95 defects in oxides, nitrides and other crystals with wide gaps, a cell of about twice this size changed local modes by 0.5% on average and 2.6% at most, but for one that relaxed otherwise. A 2×2×2 k-mesh changed those of about 120 defects by 0.2% on average and 3% at most. Harder PAW files at 950 eV changed 115 defects' modes by 0.5% on average and 7% at most. Moving every atom changed three defects' by at most 0.2%. A mode near a band's edge can count as local in one cell and not in another, and one can be missed if it's weakly localised, above all in a gap, or if it lies mostly on a displaced neighbour. Under 1,000 cm⁻¹ HSE06's values, which come from its forces, are now and then rough. ", "definitions": "A local mode here lies outside the perfect crystal's phonon bands (over 1% above their top, or in a gap and 2.5% clear of them), and has at least 30% of its kinetic energy on the light atoms and their neighbours. The defect's other atoms may have modes of their own, which are given apart, and only where they were calculated and lie over 2% above the bands. The point group is that of the atoms within about 3 Å of the defect, to 0.05 Å. Modes that it makes degenerate are given as one, at their mean, since the cell's shape and its k-points can split them, and can lower the point group too. Wavenumbers are harmonic unless they're called anharmonic, and are for each element's commonest isotope. Whether a mode shows in infrared absorption or Raman scattering isn't calculated. A light atom's force constants and own wavenumbers are with every other atom held, along its three principal axes, and aren't lines of a spectrum. Its quartiles are those of the wavenumbers among which its kinetic energy along that axis is shared once all atoms move. Inside the host's bands these are rough, since they rest mostly on the perfect crystal's force constants, and are no sharp lines. A small v is a vacancy.", "structure_in_r²SCAN": {"shape": "One Si lies on a 4-fold site of C, with 1 N at 1.64 Å and 3 C at 1.72 to 1.73 Å. One N lies 0.30 Å from a 4-fold site of C, with 2 C at 1.44 Å and 1 Si at 1.64 Å. Those two atoms are 1.64 Å apart.", "point_group": "Cs", "atoms_Å": {"N#1": "0.000 0.000 0.000", "C#2": "-0.909 0.691 0.869", "C#3": "0.870 0.685 -0.919", "Si#4": "0.835 -1.148 0.831", "C#5": "-1.066 -1.360 -1.069"}, "largest_force_left_eV/Å": 0.004}, "electrons_in_r²SCAN": {"net_spin_μB": 1, "moments_in_the_atoms'_spheres_μB": {"N#1": 0.17, "C#5": 0.46}, "least_gap_within_one_spin_at_the_k_point_eV": 2.76, "energies_of_other_net_spins_above_it_unrelaxed_eV": {"3 μB": 4.94}}, "top_of_the_host's_phonon_bands_in_r²SCAN": "1349 cm⁻¹, from the force constants of a perfect cell of 216 sites.", "local_modes": "In r²SCAN none was found about N#1, whose motion is shared among the host's own modes, or only weakly localised.", "light_atoms_in_r²SCAN": [{"atom": "N#1", "neighbours_Å": {"C#2": 1.435, "C#3": 1.439, "Si#4": 1.645}, "principal_axes": [{"axis": "-0.40 0.85 -0.35", "force_constant_eV/Å²": 59.9, "own_wavenumber_cm⁻¹": 1079, "quartiles_cm⁻¹": [800, 1180, 1300]}, {"axis": "0.69 0.03 -0.72", "force_constant_eV/Å²": 46.4, "own_wavenumber_cm⁻¹": 949, "quartiles_cm⁻¹": [630, 910, 1200]}, {"axis": "-0.60 -0.53 -0.60", "force_constant_eV/Å²": 24.3, "own_wavenumber_cm⁻¹": 686, "quartiles_cm⁻¹": [500, 630, 730]}]}], "own_wavenumber_of_N#1_along_its_stiffest_axis": {"by_method_cm⁻¹": {"r²SCAN": 1079, "HSE06": 1084, "PBEsol": 1047, "RPBE": 1056}, "methods'_range_as_%_of_their_mean": 3.5}, "bonds_by_method_Å": {"mean from N#1 to C#2 and C#3": {"r²SCAN": 1.437, "HSE06": 1.434, "PBEsol": 1.437, "RPBE": 1.44}}, "host_crystal": {"primitive_cell_Å": ["0.0000 1.7799 -1.7799", "-1.7799 -1.7799 0.0000", "0.0000 1.7799 1.7799"], "supercell_matrices": {"96 sites": [[2, 4, 4], [0, 4, 1], [-2, 0, 3]]}}, "run_times": ["r²SCAN relaxation, force constants and local modes, in VASP, in the small cell (96 atoms): 1,127 s on 16 vCPUs (Intel Xeon).", "HSE06 relaxation and displacements, in VASP, in the small cell (96 atoms): 803 s on 32 vCPUs (Intel Xeon).", "PBEsol relaxation and displacements, in VASP, in the small cell (96 atoms): 567 s on 16 vCPUs (Intel Xeon).", "RPBE relaxation and displacements, in VASP, in the small cell (96 atoms): 361 s on 16 vCPUs (Intel Xeon).", "r²SCAN single point at another spin, in VASP, in the small cell (96 atoms): 111 s on 16 vCPUs (Intel Xeon)."]}